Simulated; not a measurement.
{"series": "Single impacts of Ar at 25 eV on Ge(100), along the normal, aimed at point 2 of an evenly scattered sequence", "what_changes": "the surface's ending or coverage, and with it the atoms at the aim", "about": "These values are gathered from the members' own records, and the series may have further members that aren't given here. A pair of members is compared in the methods that have both. The methods disagree on it if two put it in opposite orders, each by more than any stated margin, and it's otherwise too close to tell if one is within that margin. Signs are counted likewise. A percentage is null where the mean size is within the margin. Agreement between methods doesn't show that they're right.", "quantities": [{"quantity": "the share of its energy that the projectile takes away, in %", "methods_and_checks": ["Each value is from one trajectory of a neutral atom into a slab at rest, by Born–Oppenheimer dynamics in VASP in the functional that is named. It hasn't been checked against measurements. The periodic cells are small, which can change what leaves and the damage. Such cells were tested against much larger ones with Ar, on a learned potential. Where either cell lost an atom off its top, both lost as many in about 70%. The counts of broken bonds differed by 28% of their mean. Bonds are judged by distance."], "members": [{"member": "Ge(100)-(2×1), with one Cl on each dimer atom", "note": "In r²SCAN: The Ar is reflected, and keeps 3.25 eV (13.0% of its energy). Nothing else leaves within 495 fs. Once relaxed, atoms of the slab that have moved by over 1 Å: 2 Ge (the deepest began 4.0 Å beneath the host's top). The furthest move is 2.15 Å. Bonds between its remaining atoms that are broken: 4 Ge–Ge. New ones: 4 Ge–Ge (2.48 to 2.49 Å).", "r²SCAN": 13.0}, {"member": "bare Ge(100), with buckled dimers (p(2×2))", "note": "In r²SCAN: The Ar is reflected, and keeps 6.47 eV (25.9% of its energy). Nothing else leaves within 552 fs. Once relaxed, atoms of the slab that have moved by over 1 Å: 1 Ge (it began 2.9 Å beneath the host's top). The furthest move is 1.66 Å. Bonds between its remaining atoms that are broken: 2 Ge–Ge. New ones: 3 Ge–Ge (2.54 to 2.71 Å). Its own record lists a doubt.", "r²SCAN": 25.9}]}, {"quantity": "the projectile's greatest depth beneath the top layer of Ge atoms, in Å", "methods_and_checks": ["Each value is from one trajectory of a neutral atom into a slab at rest, by Born–Oppenheimer dynamics in VASP in the functional that is named. It hasn't been checked against measurements. That layer's height is the one above which the slab at rest has about one such atom per 30 Å²."], "members": [{"member": "Ge(100)-(2×1), with one Cl on each dimer atom", "note": "Its highest Ge, which is bonded to 3 Ge and 1 Cl, lies 0.0 Å above that layer, and its highest atom of any kind 2.0 Å.", "r²SCAN": 1.19}, {"member": "bare Ge(100), with buckled dimers (p(2×2))", "note": "Its highest Ge, which is bonded to 3 Ge, lies 0.8 Å above that layer, and its highest atom of any kind 0.8 Å. Its own record lists a doubt."}]}, {"quantity": "the greatest kinetic energy of any of the slab's atoms, in eV", "methods_and_checks": ["Each value is from one trajectory of a neutral atom into a slab at rest, by Born–Oppenheimer dynamics in VASP in the functional that is named. It hasn't been checked against measurements."], "members": [{"member": "Ge(100)-(2×1), with one Cl on each dimer atom", "r²SCAN": 11.7}, {"member": "bare Ge(100), with buckled dimers (p(2×2))", "note": "Its own record lists a doubt.", "r²SCAN": 6.11}]}, {"quantity": "the potential energy at the step with the greatest force on the projectile, in eV", "methods_and_checks": ["Single points in VASP on structures from one r²SCAN trajectory for each member, counted from the slab at rest and the projectile far away. All the methods share those structures, and what an impact leaves is partly chance, so their agreement doesn't make a jump between members a trend. No such energy has been checked against a measurement."], "members": [{"member": "Ge(100)-(2×1), with one Cl on each dimer atom", "r²SCAN": 17.67, "r²SCAN+rVV10": 17.43, "PBEsol": 16.62, "RPBE": 18.32}, {"member": "bare Ge(100), with buckled dimers (p(2×2))", "note": "Its own record lists a doubt.", "r²SCAN": 13.42, "r²SCAN+rVV10": 13.2, "PBEsol": 12.46, "RPBE": 13.97}], "agreement": {"margin": 0.2, "all methods": {"on_each_member's_sign": {"agree": 2, "disagree": 0}, "on_each_pair's_order": {"agree": 1, "disagree": 0}}, "r²SCAN+rVV10 against r²SCAN": {"on_each_member's_sign": {"agree": 2, "disagree": 0}, "on_each_pair's_order": {"agree": 1, "disagree": 0}, "mean_difference": -0.23, "mean_absolute_difference_as_percent_of_the_mean_size": 1.5, "mean_absolute_difference_in_changes_between_members_as_percent_of_their_mean_size": 0.5}, "PBEsol against r²SCAN": {"on_each_member's_sign": {"agree": 2, "disagree": 0}, "on_each_pair's_order": {"agree": 1, "disagree": 0}, "mean_difference": -1.0, "mean_absolute_difference_as_percent_of_the_mean_size": 6.5, "mean_absolute_difference_in_changes_between_members_as_percent_of_their_mean_size": 2.1}, "RPBE against r²SCAN": {"on_each_member's_sign": {"agree": 2, "disagree": 0}, "on_each_pair's_order": {"agree": 1, "disagree": 0}, "mean_difference": 0.6, "mean_absolute_difference_as_percent_of_the_mean_size": 3.9, "mean_absolute_difference_in_changes_between_members_as_percent_of_their_mean_size": 2.4}}}, {"quantity": "the lasting energy of the relaxed slab and of all that left it, in eV"}]}